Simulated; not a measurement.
{"formula": "(H3O)Ga(H5O2)F5·2H2O", "space_group": "Pc", "property": "effective masses", "method": {"name": "r²SCAN+rVV10 without spin–orbit coupling or phonons, as the bare bands' conductivity masses, averaged over each edge's carriers at 300 K", "program": "The DFT code and BoltzTraP2 26.3.1", "known_error": "We have no test on bands as narrow as its holes', whose masses depend strongly on the functional, and whose real carriers often hop as small polarons, while in our tests the electrons' masses of 12 semiconductors were 8% off HSE06's."}, "notes": ["A carrier's mass is the harmonic mean over directions.", "The distance to the next band is the least at one k-point, among the states within 0.1 eV of the edge.", "Coordinates of k are in the reciprocal axes of the conventional cell.", "The remaining notes are on the crystal's structure and ground state.", "The gap in r²SCAN+rVV10 is typically 20 to 30% too narrow, by our tests."], "structure": {"cell": {"a": 7.812, "b": 3.818, "c": 13.468, "beta": 108.34}, "sites": [["Ga", "2a", -0.0009, 0.0123, -0.0009], ["O", "2a", 0.1474, 0.3904, 0.7833], ["O", "2a", 0.4631, 0.3197, 0.167], ["O", "2a", 0.4977, 0.3601, 0.504], ["O", "2a", 0.5264, 0.314, 0.8242], ["O", "2a", 0.8444, 0.3942, 0.2145], ["H", "2a", 0.1669, 0.2294, 0.7304], ["H", "2a", 0.166, 0.2516, 0.8482], ["H", "2a", 0.3406, 0.2122, 0.1508], ["H", "2a", 0.3926, 0.204, 0.4806], ["H", "2a", 0.4759, 0.451, 0.1043], ["H", "2a", 0.4921, 0.4812, 0.2369], ["H", "2a", 0.5146, 0.4329, 0.8864], ["H", "2a", 0.6059, 0.2122, 0.5228], ["H", "2a", 0.6481, 0.2122, 0.8435], ["H", "2a", 0.8295, 0.2518, 0.1507], ["H", "2a", 0.8305, 0.2322, 0.269], ["H", "2a", 0.9958, 0.5051, 0.2488], ["F", "2a", 0.0015, 0.4849, 0.5007], ["F", "2a", 0.163, 0.0213, 0.1359], ["F", "2a", 0.1989, 0.0236, 0.9494], ["F", "2a", 0.8024, 0.018, 0.0507], ["F", "2a", 0.8407, 0.02, 0.8626]], "relaxed_in": "r²SCAN+rVV10", "starting_structure": "a guess, made by putting other elements into another crystal's structure, and relaxing or resizing it with learned potentials"}, "values": {"electron_mass_mₑ": 0.56, "electron_masses_by_direction_mₑ": {"along b": 0.53, "at 23° from a": 0.57, "at 7° from [101]": 0.59}, "electron_density_of_states_mass_mₑ": 0.56, "effective_density_of_conduction_states_at_300_K_per_cm3": 1e+19, "conduction_bottom_at": "Γ", "distance_to_the_next_conduction_band_eV": 0.63, "hole_mass_mₑ": 7.6, "hole_masses_by_direction_mₑ": {"at 2° from c": 3.4, "at 2° from the normal to the bc plane": 16, "along b": 29}, "hole_density_of_states_mass_mₑ": 8.3, "effective_density_of_valence_states_at_300_K_per_cm3": 6e+20, "valence_top_at": "zone-boundary point k = (0.5, 0.5, 0)", "distance_to_the_next_valence_band_eV": 0.0}, "ground_state": {"method": "r²SCAN+rVV10", "program": "dft", "energy_above_hull_meV_per_atom": 2, "magnetic_order": "none"}, "run_times": {"this_property": ["r²SCAN+rVV10 single point with band energies, 6 runs (46 atoms, 24 k-points): from 11 s (bands at 46 k-points) to 2.1 min (bands at 320 k-points) on 16 vCPUs, summing to 5.8 min.", "BoltzTraP2, band interpolation and Boltzmann transport (46 atoms, 8 bands, 535 irreducible k-points): 19 s on 4 vCPUs (AMD EPYC).", "Together these used 95 vCPU-minutes."]}}